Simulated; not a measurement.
{"property": "segregation of a dopant, solute or vacancy to a planar fault", "host": "BP", "host_structure": "zinc-blende", "fault": "coherent twin boundary on (1 1 1)", "guest": "Te on a site of P, at a charge of +1", "series": ["Guests on sites of P at the coherent twin boundary on (1 1 1) in zinc-blende BP"], "definition": "A segregation energy is that of the cell with the guest at a site, less that with it at the reference, 8.8 Å from the fault's middle. A negative one means that the fault binds the guest. The twin is a rotated one, which keeps the crystal's polarity. The cell has a uniform background of opposite charge, and no free carriers. The record is for this charge alone, which needn't be the stable one. The fault is polar: in r²SCAN an electron's potential energy steps by −0.045 eV across it, as the height rises towards the cation face. So a positive guest lies 0.045 eV higher anywhere above the fault, until free carriers screen the step. Its energies are shifted to count from the crystal on the other side, with the repeated cell's own field taken out. Every method takes r²SCAN's step, so they agree more than they otherwise would. ", "method": "r²SCAN in VASP 6.6.1, with plane waves and PAW, in a fixed periodic cell of 336 sites, in which the faults lie 18 Å apart and the guest 11.1 Å from its images. The learned potential PET-MAD, which knows no charge, relaxed 24 starts, with the guest or its neighbours pushed off each site. r²SCAN relaxed every atom, from each ideal site, shaken and without symmetry. It took the PAW files P, B and Te_GW, and our own optimiser moved the atoms. Any Bader charges are critic2's, on VASP's grid, and any moments are within the PAW spheres. The plane waves had a cutoff of 400 eV, with Gaussian smearing of 0.01 eV, and energies are taken to zero width. The k-mesh was 2×2×1, shifted off Γ. Each final structure was run with and without spin, unless it had closed shells and a gap of over 0.4 eV, and the lower state kept. HSE06 and PBEsol repeated the main sites as single points on r²SCAN's structures, at 400 and 400 eV. The structures were scaled by 0.998 for PBEsol, which brings the pure host to that functional's own volume. HSE06 began from r²SCAN's spin, at the one k-point (¼, ¼, ¼) and with a coarser grid for the orbitals, and its energies add r²SCAN's change from those to its own mesh and grid. There is no spin–orbit coupling, and no vibration or temperature. Neighbours are listed out to 2.39 Å, or to 1.22 times the nearest one's distance if that is more. The clean fault's and the perfect crystal's values are from smaller cells, with their own meshes and cutoffs. VASP's warning BRMIX is harmless where it comes from starting a charged cell with neutral atoms' densities.", "known_errors": "No segregation energy has been checked against a measurement. Wider or longer cells moved ten guests' energies by 0.003 eV (3%) on average, and at most by 0.019. A search with about three times the starts, and harder shakes, changed one of 32 cases drawn at random by over 0.01 eV: an interstitial H, by 0.08. None of those guests had a lone pair. Any checks and tests that are quoted were made in another program, our DFT code, on like cells. On 33 cases in semiconductors, the two programs' segregation energies differed on average by 0.005 eV (2%) in r²SCAN and 0.004 (2%) in HSE06, and at most by 0.04 of 1.5 eV.", "segregation_energy_on_the_site_nearest_the_fault's_middle_eV": {"r2SCAN": -0.062, "HSE06": -0.052, "PBEsol": -0.05}, "agreement": "The methods agree on the sign. They span 0.012, or 22% of their mean size.", "sites": [{"height_ang": 0.99, "segregation_energy_eV": {"r2SCAN": -0.062, "HSE06": -0.052, "PBEsol": -0.05}, "r2SCAN": {"without_the_guest": {"stacking": "hexagonal", "neighbours_ang": "3 B at 1.964, 1 B at 1.986"}, "neighbours_ang": "3 B at 2.180, 1 B at 2.196", "move_off_the_site_ang": 0.01, "bader_charge_e": 0.0, "gap_on_a_mesh_that_misses_the_band_edges_eV": 1.33}}, {"height_ang": -1.65, "segregation_energy_eV": {"r2SCAN": -0.008, "HSE06": -0.007, "PBEsol": -0.006}, "r2SCAN": {"without_the_guest": {"stacking": "cubic", "neighbours_ang": "4 B at 1.963"}, "neighbours_ang": "4 B at 2.175", "move_off_the_site_ang": 0.01, "bader_charge_e": 0.0, "gap_on_a_mesh_that_misses_the_band_edges_eV": 1.32}}, {"height_ang": 3.61, "segregation_energy_eV": {"r2SCAN": 0.051}, "r2SCAN": {"without_the_guest": {"stacking": "cubic", "neighbours_ang": "4 B at 1.961"}, "neighbours_ang": "4 B at 2.174", "move_off_the_site_ang": 0.0, "bader_charge_e": 0.0, "gap_on_a_mesh_that_misses_the_band_edges_eV": 1.3}}, {"height_ang": -4.26, "segregation_energy_eV": {"r2SCAN": -0.003}, "r2SCAN": {"without_the_guest": {"stacking": "cubic", "neighbours_ang": "4 B at 1.962"}, "neighbours_ang": "4 B at 2.176", "move_off_the_site_ang": 0.0, "bader_charge_e": 0.0, "gap_on_a_mesh_that_misses_the_band_edges_eV": 1.3}}, {"height_ang": -6.88, "segregation_energy_eV": {"r2SCAN": -0.001}, "r2SCAN": {"without_the_guest": {"stacking": "cubic", "neighbours_ang": "4 B at 1.962"}, "neighbours_ang": "4 B at 2.176", "move_off_the_site_ang": 0.0, "bader_charge_e": 0.0, "gap_on_a_mesh_that_misses_the_band_edges_eV": 1.29}}, {"height_ang": 8.84, "role": "the reference", "stands_at_eV": 0.045, "r2SCAN": {"without_the_guest": {"stacking": "cubic", "neighbours_ang": "4 B at 1.962"}, "neighbours_ang": "4 B at 2.176", "move_off_the_site_ang": 0.0, "bader_charge_e": 0.0, "gap_on_a_mesh_that_misses_the_band_edges_eV": 1.28}}], "clean_fault_r2SCAN": {"energy_mJ_per_m2": 18.8, "expansion_along_the_normal_ang": 0.023, "volume_for_each_site_ang3": 11.65}, "perfect_crystal_r2SCAN": {"space_group": "F-43m (216)", "unstrained_cell_to_which_the_indices_refer": {"a_ang": 4.532, "b_ang": 4.532, "c_ang": 4.532, "alpha": 90.0, "beta": 90.0, "gamma": 90.0}, "bulk_modulus_at_fixed_shape_and_sites_GPa": 170, "unstrained_gap_on_its_own_denser_mesh_eV": 1.44}, "structures_r2SCAN": {"about": "The atoms are those nearest the guest, in Å from it, with z along the fault's normal.", "cell_ang": [[9.614, -5.551, 0.0], [0.0, 11.101, 0.0], [0.0, 0.0, 36.678]], "at_a_height_of_0.99_ang": ["Te 0.000 0.000 0.000", "B 1.775 1.024 0.743", "B 0.000 -2.049 0.743", "B -1.775 1.024 0.743", "B 0.000 -0.001 -2.196", "P 1.632 2.817 0.012", "P -1.632 2.817 0.012", "P 3.256 0.005 0.012", "P -1.624 -2.822 0.012", "P 1.624 -2.822 0.012", "P -3.256 0.005 0.012", "P 1.629 0.941 2.678", "P 0.000 -1.881 2.678", "P -1.629 0.941 2.678", "P 1.629 0.939 -2.683", "P -1.629 0.939 -2.682", "P 0.000 -1.882 -2.682"], "at_the_reference": ["Te 0.000 0.000 0.000", "B 1.774 1.024 0.731", "B 0.000 -2.049 0.731", "B -1.774 1.024 0.731", "B -0.001 0.000 -2.178", "P 1.630 2.818 0.002", "P 3.255 0.003 0.002", "P -1.625 -2.820 0.002", "P 1.625 -2.820 0.002", "P -3.255 0.003 0.002", "P -1.630 2.818 0.002", "P 1.627 -0.940 -2.668", "P -1.629 -0.940 -2.668", "P -0.001 1.880 -2.668", "P 1.630 0.941 2.668", "P 0.001 -1.882 2.668", "P -1.629 0.941 2.668"]}, "run_times": ["r²SCAN relaxation of the perfect crystal, in VASP (2 atoms): 55 s on 16 vCPUs (Intel Xeon).", "r²SCAN relaxation of a fault, with single points of it and of the perfect crystal, in VASP, 2 runs (28 to 52 atoms): 239 to 686 s each on 32 vCPUs (AMD EPYC, Intel Xeon).", "a search of a guest's sites and forms on the learned potential PET-MAD (336 atoms): 286 s on 16 vCPUs (AMD EPYC).", "r²SCAN runs of the wide cell without a guest, in VASP, 2 runs (336 atoms): 1,556 to 25,003 s each on 32 vCPUs (AMD EPYC).", "r²SCAN relaxation and single point of a guest at one site, in VASP, 6 runs (336 atoms): 4,896 to 8,122 s each on 32 vCPUs (AMD EPYC, Intel Xeon).", "HSE06 single points on r²SCAN's structures, in VASP, 3 runs (336 atoms): 2,880 to 3,902 s each on 32 vCPUs (AMD EPYC).", "PBEsol search for the perfect crystal's volume, in VASP (2 atoms): 14 s on 16 vCPUs (AMD EPYC).", "PBEsol single points on r²SCAN's structures, in VASP, 3 runs (336 atoms): 659 to 936 s each on 32 vCPUs (AMD EPYC)."]}